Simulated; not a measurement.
{"formula": "Tl2GeTe3O12", "space_group": "R-3m", "property": "Bader charges", "method": {"name": "r²SCAN, with Bader's analysis of the density", "program": "our DFT code", "known_error": "In our tests on over 100 crystals, our DFT code's and VASP's mean charges of an element differed by 0.01 e in the median, and by about 0.3 e at most, in perchlorates, where our DFT code's match a calculation with all the electrons."}, "notes": ["A Bader charge is not an oxidation state: in a salt it's usually smaller, and in an alloy it also counts how the atoms share the space.", "Our own script averages the atoms' charges, and gives any maximum of the density on a bond between two like atoms of a non-metal or metalloid to those atoms.", "The values leave out spin–orbit coupling.", "The remaining notes are on the crystal's structure and ground state.", "The gap in r²SCAN is typically 20 to 30% too narrow, by our tests."], "structure": {"cell": {"a": 7.155, "c": 16.916}, "sites": [["Tl", "6c", 0, 0, 0.3659], ["Ge", "3a", 0, 0, 0], ["Te", "9d", 0.5, 0, 0.5], ["O", "18h", 0.1285, 0.8715, 0.9406], ["O", "18h", 0.131, 0.869, 0.1947]], "relaxed_in": "r²SCAN", "starting_structure": "a guess, made by putting other elements into another crystal's structure, and relaxing or resizing it with learned potentials"}, "values": {"mean_charges_e": {"Tl": 0.87, "Ge": 2.63, "Te": 3.51, "O": -1.24}, "mean_basin_volumes_Å3": {"Tl": 29.6, "Ge": 5.9, "Te": 8.4, "O": 13.3}}, "ground_state": {"method": "r²SCAN", "program": "our DFT code", "energy_above_hull_meV_per_atom": 0, "magnetic_order": "none"}, "run_times": {"this_property": ["Our DFT code, r²SCAN single point with Bader charges (18 atoms, 196 k-points): 52 s on 4 vCPUs (Intel Xeon)."]}}